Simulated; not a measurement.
{"formula": "BaAuSeF", "space_group": "Cmme", "property": "elastic stiffness", "method": {"name": "r²SCAN, from the stresses under strains of about 1% with the atoms relaxed, at 0 K", "program": "dft", "known_error": "In our tests of r²SCAN on semiconductors and insulators without moments, the bulk modulus was typically 6% from the measured one (167 crystals), and the shear modulus 4%, mostly too high (57)."}, "notes": ["The constants are the independent ones, in Voigt's notation, with x along a and y in the plane of a and b.", "The first three moduli are a polycrystal's, as Hill's means of Reuss's and Voigt's bounds, and they give the sound speeds and the Debye temperature. The hydrostatic bulk modulus is a single crystal's, in the limit of zero pressure. The minimum conductivity is Cahill's estimate of what vibrations alone would carry in the same solid fully disordered, at high temperature, and isn't the crystal's.", "An elastically stable crystal can still have unstable vibrations.", "The values leave out spin–orbit coupling.", "The remaining notes are on the crystal's structure and ground state.", "In our tests on compounds of Rh, Ir, Pd, Pt or Au with oxygen or a halogen, the gap in r²SCAN was typically 30 to 50% narrower than HSE06's, which may itself be too wide.", "With spin–orbit coupling a gap in r²SCAN is usually too narrow, so it needn't be nearer the real one than the gap without."], "values": {"bulk_modulus_GPa": 49.5, "shear_modulus_GPa": 18.3, "young_modulus_GPa": 48.9, "poisson_ratio": 0.34, "elastically_stable": true, "elastic_constants_GPa": {"C11": 74.1, "C12": 31.7, "C13": 33.4, "C22": 71.8, "C23": 51.9, "C33": 67.2, "C44": 38.4, "C55": 11.7, "C66": 21.9}, "density_g_per_cm3": 7.59, "hydrostatic_bulk_modulus_GPa": 49.3, "bulk_modulus_bounds_GPa": [49.3, 49.7], "shear_modulus_bounds_GPa": [15.8, 20.8], "universal_anisotropy_index": 1.6, "bulk_over_shear_modulus": 2.7, "young_moduli_along_x_y_z_GPa": [56.4, 31.1, 27.9], "linear_compressibilities_along_x_y_z_per_TPa": [8.17, 5.66, 6.45], "longitudinal_sound_speed_km_per_s": 3.12, "transverse_sound_speed_km_per_s": 1.55, "mean_sound_speed_km_per_s": 1.74, "debye_temperature_K": 181, "minimum_lattice_thermal_conductivity_W_per_m_K": 0.42}, "structure": {"cell": {"a": 6.34, "b": 6.42, "c": 9.298}, "sites": [["Ba", "4g", 0, 0.25, 0.3456], ["Au", "4c", 0, 0, 0], ["Se", "4g", 0, 0.25, 0.7991], ["F", "4b", 0.25, 0, 0.5]], "relaxed_in": "r²SCAN", "starting_structure": "a guess, made by putting other elements into another crystal's structure, and relaxing or resizing it with learned potentials"}, "ground_state": {"method": "r²SCAN", "program": "dft", "energy_above_hull_meV_per_atom": 0, "magnetic_order": "none"}, "run_times": {"this_property": ["r²SCAN relaxation in a fixed cell for the elastic constants, 6 runs (8 atoms, 100 k-points, 4 steps): 10 to 15 s each on 16 vCPUs (AMD EPYC), summing to 72 s.", "r²SCAN relaxation in a fixed cell for the elastic constants (8 atoms, 100 k-points, 2 steps): 16 s on 4 vCPUs (AMD EPYC).", "Together these used 20 vCPU-minutes."]}}